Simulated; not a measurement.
{"material": "I4/mmm Y₂BiO₂(101) on Pnma BaSi₂O₅(100)", "family": "metals on semiconductors and insulators", "design": {"substrate": "BaSi2O5", "film": "Y2BiO2", "fit": 1}, "method": "One abrupt interface between two stoichiometric slabs in vacuum, at 0 K, with the film strained to the substrate. Indices are on the axes of each space group's standard setting. Each crystal was relaxed beforehand in r²SCAN+rVV10 in VASP. The learned potential PET-MAD ranked its faces and endings, and with D3 chose the arrangement, and but for magnetic metals and some other magnets set the film's thinning and inner displacements and each slab's far face, which DFT holds as they are. r²SCAN+rVV10 in our DFT code (PAW, 480 eV, dipole correction) relaxed up to 6 Å on each side of the interface, and the same atoms of each slab alone, for up to three pairs of endings. The values are those of the pair with the highest work of separation less the cost of its two cuts, which is the potential's less what the bare slabs gain in DFT. Band edges are those of the unstrained bulk crystals in HSE06, plus any spin–orbit shift from r²SCAN in VASP, lined up by the atoms' potentials in each slab's middle, and followed to the interface along any field there.", "check_against_measurements": {"summary": "The barriers were compared with published measurements on 249 pairs, whatever face was measured and with a pair's two barriers related by its measured gap, and were 0.45 eV off for electrons and 0.53 for holes (root mean square), with the largest misses on wide gaps. Their differences between two substrates under one metal beat predicting none, though for electrons only narrowly without the gaps of over 5 eV, but those between two metals on one substrate didn't: they were 0.44 eV off against 0.38, though 70% of those measured at 0.2 eV or more had the right sign. The works were compared with those of 62 pairs, mostly from liquid drops on ceramics or glass and then raised by 28% (the median by which the solid metals' calculated surface energies exceed their liquids' measured surface tensions), and were 0.76 J/m² too high on average, most of all on nitrides, SiC and diamond, and their differences were worse than predicting none (1.04 against 0.54 J/m²). The dipole is unchecked. Where two metals' barriers were calculated to differ by 0.65 eV or more, the measured difference was typically a third of that, so a ranking of metals is the calculation's, and may not hold in real contacts. The 25 electron barriers that were calculated at 0.6 eV or less, with 1.5 eV or more for holes, were 0.5 eV too low on average. About a fifth of the library was added after this comparison: most of its magnets, ordered alloys and semimetals, every crystal of over 24 atoms, and those with Pr, Nd or a noble gas. Eleven electron barriers with those metals, seven of them Cr's, were then 0.77 eV off, or 0.43 without Cr on BN, which was 2.2 eV too low. Three more were stopped unfinished.", "properties": {"electron barrier": {"bar": "missed, with an error in a change of substrate of 0.63 eV, against a bar of 0.40 and 1.31 for predicting no change", "least_change_taken_as_resolved": "0.65 eV"}, "hole barrier": {"bar": "missed, with an error in a change of substrate of 0.80 eV, against a bar of 0.40 and 1.71 for predicting no change", "least_change_taken_as_resolved": "0.8 eV"}}, "failed": {"a barrier's change between two metals on one substrate": "an error of 0.44 eV, against a bar of 0.40 and 0.38 for predicting no change", "work of separation": "an error in a change of 1.04 J/m², against a bar of 0.45 and 0.54 for predicting no change"}}, "known_limit": "Against measurements of liquid metals on crystals with a gap, this method's works of separation did worse than predicting no change. They are those of ideal, clean faces, and can be many times the measured ones, above all on diamond, SiC and nitrides.", "warnings": ["Only those faces of BaSi₂O₅ that have small cells were tried, so it may have one of lower energy.", "Nothing tests how far the two crystals would react in time, or whether this interface could be grown. Other faces, endings or oxygen contents can give very different values."], "substrate": {"formula": "BaSi2O5", "space_group": "Pnma", "lattice_lengths_A": [13.518, 7.658, 4.581], "face": "(100)", "cells_in_the_ending": 1, "outer_planes_before_relaxing": "Ba, O₂ at 0.6 Å, Si₂O at 1.8 Å, O₂ at 2.4 Å", "on_the_relaxed_bare_face": "each element's outermost atom lies at a depth of 0.0 Å for Ba, 0.3 Å for O and 1.6 Å for Si", "hse06_gap_eV": 6.68, "r2scan_rvv10_gap_without_spin_orbit_coupling_eV": 5.45, "spin_orbit_coupling_included": true, "bare_ionisation_energy_eV": 6.08, "bare_electron_affinity_eV": -0.61}, "film": {"formula": "Y2BiO2", "space_group": "I4/mmm", "lattice_lengths_A": [3.855, 3.855, 13.401], "face": "(101)", "cells_in_the_ending": 1, "outer_planes_before_relaxing": "Y, O at 0.3 Å, Bi at 1.2 Å, O at 2.2 Å", "on_the_relaxed_bare_face": "each element's outermost atom lies at a depth of 0.0 Å for O, 0.1 Å for Y and 1.4 Å for Bi", "note": "The lattice lengths are the unstrained crystal's, and the bare levels the strained film's.", "bare_work_function_eV": 2.52}, "fit": "4 cells of Y₂BiO₂(101) on 3 of BaSi₂O₅(100), with [010] along [010], in 105.2 Å² and 224 atoms; the film is strained by −0.7% and −1.5% in the plane and +0.9% along its normal", "values": {"electron_barrier_eV": 1.5, "hole_barrier_eV": 5.18, "work_of_separation_J_per_m2": 0.72, "shortest_distance_across_A": 2.4, "interface_dipole_eV": 1.62}, "standard_errors": {}, "definitions": {"electron_barrier_eV": "The substrate's conduction edge less the Fermi level.", "hole_barrier_eV": "The Fermi level less the substrate's valence edge.", "work_of_separation_J_per_m2": "The energy to part the interface into two relaxed slabs, with the film still strained.", "shortest_distance_across_A": "The shortest distance between an atom of the substrate and one of the film.", "interface_dipole_eV": "How far joining raises the film's levels against the substrate's, from where a common vacuum level puts them."}, "search": ["the learned potential PET-MAD, with D3's dispersion, relaxed 48 placings of 3 pairs of endings, and has a work of separation of 0.91 J/m² for this one", "BaSi₂O₅ ends, before relaxing and in one cell of its face, in Ba, O₂ at 0.6 Å, Si₂O at 1.8 Å, O₂ at 2.4 Å", "Y₂BiO₂ ends, before relaxing and in one cell of its face, in Y, O at 0.3 Å, Bi at 1.2 Å, O at 2.2 Å"], "other_endings": ["in the same DFT with Y₂BiO₂ ending in O, Y at 0.3 Å, Y at 1.5 Å, O at 1.9 Å, which ranks 0.11 J/m² behind: electron barrier 1.37 eV, hole barrier 5.31 eV, dipole +1.29 eV and work of separation 0.51 J/m², with a bare work function of 2.05 eV for Y₂BiO₂ and Y–O nearest across (its joined cell's furthest atom, of Bi, moved 1.40 Å; less sure, for a rearranged joined cell)", "in the same DFT with Y₂BiO₂ ending in Bi, O at 0.9 Å, Y at 1.2 Å, Y at 2.5 Å, which ranks 0.12 J/m² behind: electron barrier 2.53 eV, hole barrier 4.15 eV, dipole +1.62 eV and work of separation 0.50 J/m², with a bare work function of 3.54 eV for Y₂BiO₂ and Y–O nearest across (its joined cell's furthest atom, of Bi, moved 1.48 Å; less sure, for a rearranged joined cell)"], "bonding": "shortest distance across 2.40 Å (Y–O, the film's atom first); contacts within 1.17 times their covalent radii and 0.7 Å of both atoms' shortest: Y–O 4.8 per nm² at 2.40–2.59 Å, O–Ba 2.9 per nm² at 2.63–2.79 Å, Y–Ba 1.0 per nm² at 3.07 Å, Bi–Ba 1.0 per nm² at 3.62 Å", "structure": {"cell_A": [[0.0, 7.658, 0.0], [-13.742, 0.0, 0.0], [0.0, 0.0, 48.0]], "symbols": "Ba O O O Si Si O O O O Si Si O O O Ba Ba O O O Si Si O O O O Si Si O O O Ba Ba O O O Si Si O O O O Si Si O O O Ba Ba O O O Si Si O O O O Si Si O O O Ba Ba O O O Si Si O O O O Si Si O O O Ba Ba O O O Si Si O O O O Si Si O O O Ba Ba O O O Si Si O O O O Si Si O O O Ba Ba O O O Si Si O O O O Si Si O O O Ba Ba O O O Si Si O O O O Si Si O O O Ba Y O Bi O Y Y O Bi O Y Y O Bi O Y Y O Bi O Y Y O Bi O Y Y O Bi O Y Y O Bi O Y Y O Bi O Y Y O Bi O Y Y O Bi O Y Y O Bi O Y Y O Bi O Y Y O Bi O Y Y O Bi O Y Y O Bi O Y Y O Bi O Y", "substrate_atoms": 144, "positions_from_the_learned_potential_A": [[-5.9, 1.92, 6.99], [-7.98, 3.42, 7.34], [-7.98, 0.41, 7.34], [-8.96, 5.74, 8.31], [-8.51, 7.28, 8.6], [-8.51, 4.21, 8.6], [-5.28, 3.43, 9.12], [-5.28, 0.41, 9.12], [-7.57, 4.27, 9.95], [-7.57, 7.21, 9.94], [-6.24, 0.36, 10.45], [-6.24, 3.47, 10.45], [-6.68, 1.92, 10.73], [-5.66, 4.11, 11.77], [-5.66, 7.38, 11.77], [-8.17, 5.74, 12.34], [-5.58, 1.91, 13.51], [-8.08, 3.55, 14.08], [-8.08, 0.28, 14.08], [-7.01, 5.74, 15.1], [-7.49, 7.29, 15.4], [-7.49, 4.2, 15.4], [-6.17, 3.38, 15.9], [-6.17, 0.45, 15.9], [-8.46, 4.28, 16.72], [-8.46, 7.21, 16.72], [-5.2, 0.37, 17.21], [-5.2, 3.46, 17.21], [-4.72, 1.91, 17.51], [-5.79, 4.11, 18.53], [-5.79, 7.38, 18.53], [-7.87, 5.74, 19.1], [-5.87, 1.91, 20.27], [-7.71, 3.67, 21.04], [-7.72, 0.16, 21.04], [-8.81, 5.74, 22.34], [-8.36, 7.32, 22.37], [-8.36, 4.17, 22.38], [-5.17, 3.35, 23.14], [-5.18, 0.48, 23.14], [-7.55, 4.03, 23.81], [-7.56, 7.46, 23.81], [-6.15, 0.35, 24.43], [-6.14, 3.47, 24.44], [-6.43, 1.91, 24.98], [-5.67, 4.32, 25.7], [-5.68, 7.14, 25.68], [-8.81, 5.75, 25.64], [-1.32, 1.92, 6.99], [-3.4, 3.42, 7.34], [-3.4, 0.41, 7.34], [-4.38, 5.74, 8.31], [-3.93, 7.28, 8.6], [-3.93, 4.21, 8.6], [-0.7, 3.43, 9.12], [-0.7, 0.41, 9.12], [-2.99, 4.27, 9.95], [-2.99, 7.21, 9.94], [-1.66, 0.36, 10.45], [-1.66, 3.47, 10.45], [-2.1, 1.92, 10.73], [-1.08, 4.11, 11.77], [-1.08, 7.38, 11.77], [-3.58, 5.74, 12.34], [-1.0, 1.91, 13.51], [-3.5, 3.55, 14.08], [-3.5, 0.28, 14.08], [-2.43, 5.74, 15.1], [-2.91, 7.29, 15.4], [-2.91, 4.2, 15.4], [-1.59, 3.38, 15.9], [-1.59, 0.45, 15.9], [-3.88, 4.28, 16.72], [-3.88, 7.21, 16.72], [-0.62, 0.37, 17.21], [-0.62, 3.46, 17.21], [-0.14, 1.91, 17.51], [-1.21, 4.11, 18.53], [-1.21, 7.38, 18.53], [-3.29, 5.74, 19.1], [-1.29, 1.91, 20.27], [-3.45, 3.58, 21.11], [-3.46, 0.24, 21.1], [-4.49, 5.74, 22.29], [-3.96, 7.28, 22.46], [-3.95, 4.21, 22.46], [-0.67, 3.38, 22.71], [-0.68, 0.44, 22.71], [-2.86, 4.31, 23.71], [-2.87, 7.19, 23.72], [-1.55, 0.42, 24.08], [-1.55, 3.41, 24.08], [-2.07, 1.92, 24.35], [-0.84, 4.04, 25.37], [-0.85, 7.45, 25.37], [-3.27, 5.74, 25.99], [-10.48, 1.92, 6.99], [-12.56, 3.42, 7.34], [-12.56, 0.41, 7.34], [-13.54, 5.74, 8.31], [-13.09, 7.28, 8.6], [-13.09, 4.21, 8.6], [-9.86, 3.43, 9.12], [-9.86, 0.41, 9.12], [-12.15, 4.27, 9.95], [-12.15, 7.21, 9.94], [-10.82, 0.36, 10.45], [-10.82, 3.47, 10.45], [-11.26, 1.92, 10.73], [-10.24, 4.11, 11.77], [-10.24, 7.38, 11.77], [-12.75, 5.74, 12.34], [-10.16, 1.91, 13.51], [-12.66, 3.55, 14.08], [-12.66, 0.28, 14.08], [-11.59, 5.74, 15.1], [-12.07, 7.29, 15.4], [-12.07, 4.2, 15.4], [-10.75, 3.38, 15.9], [-10.75, 0.45, 15.9], [-13.04, 4.28, 16.72], [-13.04, 7.21, 16.72], [-9.78, 0.37, 17.21], [-9.78, 3.46, 17.21], [-9.3, 1.91, 17.51], [-10.37, 4.11, 18.53], [-10.37, 7.38, 18.53], [-12.45, 5.74, 19.1], [-10.46, 1.91, 20.27], [-12.68, 3.49, 20.71], [-12.68, 0.34, 20.71], [-13.71, 5.74, 21.72], [-13.2, 7.28, 22.01], [-13.2, 4.21, 22.01], [-9.75, 3.34, 22.62], [-9.76, 0.48, 22.62], [-12.08, 4.36, 23.17], [-12.09, 7.13, 23.18], [-10.91, 0.44, 23.77], [-10.9, 3.39, 23.77], [-11.56, 1.92, 23.82], [-10.53, 4.03, 25.15], [-10.54, 7.46, 25.15], [-12.51, 5.74, 25.33], [-13.03, 1.91, 40.96], [-12.05, 3.82, 41.01], [-1.75, 3.82, 39.71], [-12.25, 1.91, 39.02], [-4.31, 1.91, 38.85], [-13.74, 1.91, 37.35], [-12.6, 3.82, 37.13], [-2.57, 3.82, 36.18], [-13.16, 1.91, 35.24], [-12.08, 3.81, 34.95], [-0.99, 1.93, 33.67], [-13.66, 3.83, 33.37], [-3.57, 3.83, 32.62], [-0.39, 1.92, 31.55], [-13.02, 3.83, 31.27], [-1.91, 1.92, 29.96], [-0.85, 3.84, 29.71], [-4.4, 3.77, 29.15], [-1.32, 1.92, 27.8], [-0.31, 3.76, 27.63], [-6.16, 3.82, 40.96], [-5.18, 5.74, 41.01], [-8.62, 5.73, 39.71], [-5.38, 3.82, 39.02], [-11.18, 3.82, 38.85], [-6.87, 3.82, 37.35], [-5.73, 5.74, 37.13], [-9.44, 5.74, 36.18], [-6.29, 3.82, 35.24], [-5.21, 5.73, 34.95], [-7.86, 3.84, 33.67], [-6.79, 5.75, 33.37], [-10.38, 5.75, 32.74], [-7.38, 3.84, 31.46], [-6.23, 5.75, 31.25], [-8.67, 3.86, 29.59], [-7.57, 5.75, 29.51], [-11.36, 5.75, 28.85], [-7.77, 3.9, 27.55], [-6.45, 5.75, 27.58], [-13.03, 5.74, 40.96], [-12.05, 7.65, 41.01], [-1.75, 7.65, 39.71], [-12.25, 5.74, 39.02], [-4.31, 5.74, 38.85], [-13.74, 5.74, 37.35], [-12.6, 7.65, 37.13], [-2.57, 7.65, 36.18], [-13.16, 5.74, 35.24], [-12.08, 7.64, 34.95], [-0.99, 5.76, 33.67], [-13.66, 0.0, 33.37], [-3.57, 7.65, 32.61], [-0.38, 5.75, 31.54], [-13.02, 0.01, 31.27], [-1.89, 5.75, 29.93], [-0.85, 0.01, 29.71], [-4.41, 0.07, 29.15], [-1.27, 5.75, 27.75], [-0.31, 0.08, 27.63], [-6.16, 7.65, 40.96], [-5.18, 1.91, 41.01], [-8.62, 1.9, 39.71], [-5.38, 7.65, 39.02], [-11.18, 7.65, 38.85], [-6.87, 7.65, 37.35], [-5.73, 1.91, 37.13], [-9.44, 1.91, 36.18], [-6.29, 7.65, 35.24], [-5.21, 1.9, 34.95], [-7.86, 0.01, 33.67], [-6.79, 1.92, 33.37], [-10.4, 1.91, 32.58], [-7.37, 0.01, 31.46], [-6.27, 1.92, 31.23], [-8.66, 7.64, 29.58], [-7.64, 1.92, 29.47], [-11.35, 1.92, 28.92], [-7.76, 7.6, 27.54], [-6.79, 1.93, 27.44]], "relaxed_positions_A": [[-5.9, 1.92, 6.99], [-7.98, 3.42, 7.34], [-7.98, 0.41, 7.34], [-8.96, 5.74, 8.31], [-8.51, 7.28, 8.6], [-8.51, 4.21, 8.6], [-5.28, 3.43, 9.12], [-5.28, 0.41, 9.12], [-7.57, 4.27, 9.95], [-7.57, 7.21, 9.94], [-6.24, 0.36, 10.45], [-6.24, 3.47, 10.45], [-6.68, 1.92, 10.73], [-5.66, 4.11, 11.77], [-5.66, 7.38, 11.77], [-8.17, 5.74, 12.34], [-5.58, 1.91, 13.51], [-8.08, 3.55, 14.08], [-8.08, 0.28, 14.08], [-7.01, 5.74, 15.1], [-7.49, 7.29, 15.4], [-7.49, 4.2, 15.4], [-6.17, 3.38, 15.9], [-6.17, 0.45, 15.9], [-8.46, 4.28, 16.72], [-8.46, 7.21, 16.72], [-5.2, 0.37, 17.21], [-5.2, 3.46, 17.21], [-4.72, 1.91, 17.51], [-5.79, 4.11, 18.53], [-5.79, 7.38, 18.53], [-7.87, 5.74, 19.1], [-5.87, 1.91, 20.27], [-7.76, 3.64, 20.94], [-7.76, 0.19, 20.94], [-8.81, 5.74, 22.18], [-8.38, 7.32, 22.29], [-8.38, 4.16, 22.3], [-5.2, 3.35, 22.99], [-5.21, 0.47, 22.99], [-7.55, 4.04, 23.71], [-7.57, 7.45, 23.71], [-6.14, 0.35, 24.32], [-6.14, 3.47, 24.33], [-6.42, 1.91, 24.86], [-5.64, 4.33, 25.55], [-5.65, 7.13, 25.54], [-8.78, 5.75, 25.67], [-1.32, 1.92, 6.99], [-3.4, 3.42, 7.34], [-3.4, 0.41, 7.34], [-4.38, 5.74, 8.31], [-3.93, 7.28, 8.6], [-3.93, 4.21, 8.6], [-0.7, 3.43, 9.12], [-0.7, 0.41, 9.12], [-2.99, 4.27, 9.95], [-2.99, 7.21, 9.94], [-1.66, 0.36, 10.45], [-1.66, 3.47, 10.45], [-2.1, 1.92, 10.73], [-1.08, 4.11, 11.77], [-1.08, 7.38, 11.77], [-3.58, 5.74, 12.34], [-1.0, 1.91, 13.51], [-3.5, 3.55, 14.08], [-3.5, 0.28, 14.08], [-2.43, 5.74, 15.1], [-2.91, 7.29, 15.4], [-2.91, 4.2, 15.4], [-1.59, 3.38, 15.9], [-1.59, 0.45, 15.9], [-3.88, 4.28, 16.72], [-3.88, 7.21, 16.72], [-0.62, 0.37, 17.21], [-0.62, 3.46, 17.21], [-0.14, 1.91, 17.51], [-1.21, 4.11, 18.53], [-1.21, 7.38, 18.53], [-3.29, 5.74, 19.1], [-1.29, 1.91, 20.27], [-3.45, 3.58, 20.99], [-3.45, 0.25, 20.99], [-4.49, 5.74, 22.12], [-3.96, 7.28, 22.35], [-3.96, 4.21, 22.35], [-0.69, 3.38, 22.62], [-0.7, 0.44, 22.61], [-2.88, 4.32, 23.6], [-2.89, 7.17, 23.6], [-1.58, 0.41, 23.99], [-1.57, 3.42, 23.99], [-2.12, 1.92, 24.22], [-0.86, 4.04, 25.27], [-0.86, 7.45, 25.27], [-3.25, 5.74, 25.95], [-10.48, 1.92, 6.99], [-12.56, 3.42, 7.34], [-12.56, 0.41, 7.34], [-13.54, 5.74, 8.31], [-13.09, 7.28, 8.6], [-13.09, 4.21, 8.6], [-9.86, 3.43, 9.12], [-9.86, 0.41, 9.12], [-12.15, 4.27, 9.95], [-12.15, 7.21, 9.94], [-10.82, 0.36, 10.45], [-10.82, 3.47, 10.45], [-11.26, 1.92, 10.73], [-10.24, 4.11, 11.77], [-10.24, 7.38, 11.77], [-12.75, 5.74, 12.34], [-10.16, 1.91, 13.51], [-12.66, 3.55, 14.08], [-12.66, 0.28, 14.08], [-11.59, 5.74, 15.1], [-12.07, 7.29, 15.4], [-12.07, 4.2, 15.4], [-10.75, 3.38, 15.9], [-10.75, 0.45, 15.9], [-13.04, 4.28, 16.72], [-13.04, 7.21, 16.72], [-9.78, 0.37, 17.21], [-9.78, 3.46, 17.21], [-9.3, 1.91, 17.51], [-10.37, 4.11, 18.53], [-10.37, 7.38, 18.53], [-12.45, 5.74, 19.1], [-10.46, 1.91, 20.27], [-12.67, 3.5, 20.65], [-12.67, 0.33, 20.65], [-13.71, 5.74, 21.64], [-13.2, 7.28, 21.96], [-13.2, 4.21, 21.96], [-9.78, 3.35, 22.55], [-9.79, 0.47, 22.55], [-12.1, 4.37, 23.13], [-12.11, 7.12, 23.13], [-10.92, 0.43, 23.73], [-10.91, 3.4, 23.73], [-11.56, 1.92, 23.75], [-10.52, 4.05, 25.09], [-10.52, 7.44, 25.09], [-12.53, 5.74, 25.35], [-13.05, 1.91, 40.92], [-12.07, 3.82, 40.97], [-1.76, 3.82, 39.67], [-12.26, 1.91, 38.98], [-4.32, 1.91, 38.81], [-13.75, 1.91, 37.31], [-12.62, 3.82, 37.09], [-2.59, 3.82, 36.14], [-13.18, 1.91, 35.2], [-12.1, 3.81, 34.91], [-1.01, 1.93, 33.63], [-13.67, 3.83, 33.33], [-3.57, 3.83, 32.58], [-0.39, 1.92, 31.51], [-13.01, 3.83, 31.25], [-1.92, 1.92, 29.93], [-0.83, 3.83, 29.66], [-4.4, 3.79, 29.14], [-1.35, 1.92, 27.74], [-0.33, 3.74, 27.6], [-6.18, 3.82, 40.92], [-5.2, 5.74, 40.97], [-8.64, 5.73, 39.67], [-5.39, 3.82, 38.98], [-11.2, 3.82, 38.81], [-6.88, 3.82, 37.31], [-5.75, 5.74, 37.09], [-9.46, 5.74, 36.14], [-6.3, 3.82, 35.2], [-5.23, 5.73, 34.91], [-7.88, 3.84, 33.63], [-6.8, 5.75, 33.33], [-10.38, 5.75, 32.78], [-7.39, 3.83, 31.41], [-6.23, 5.75, 31.23], [-8.64, 3.86, 29.53], [-7.56, 5.75, 29.46], [-11.36, 5.75, 28.77], [-7.72, 3.92, 27.47], [-6.38, 5.75, 27.58], [-13.05, 5.74, 40.92], [-12.07, 7.65, 40.97], [-1.76, 7.65, 39.67], [-12.26, 5.74, 38.98], [-4.32, 5.74, 38.81], [-13.75, 5.74, 37.31], [-12.62, 7.65, 37.09], [-2.59, 7.65, 36.14], [-13.18, 5.74, 35.2], [-12.1, 7.64, 34.91], [-1.01, 5.76, 33.63], [-13.67, 0.0, 33.33], [-3.57, 7.67, 32.59], [-0.38, 5.75, 31.49], [-13.02, 0.02, 31.25], [-1.88, 5.75, 29.89], [-0.83, 0.01, 29.66], [-4.4, 0.06, 29.13], [-1.25, 5.75, 27.66], [-0.33, 0.1, 27.6], [-6.18, 7.65, 40.92], [-5.2, 1.91, 40.97], [-8.64, 1.9, 39.67], [-5.39, 7.65, 38.98], [-11.2, 7.65, 38.81], [-6.88, 7.65, 37.31], [-5.75, 1.91, 37.09], [-9.46, 1.91, 36.14], [-6.3, 7.65, 35.2], [-5.23, 1.9, 34.91], [-7.88, 0.02, 33.63], [-6.8, 1.92, 33.33], [-10.4, 1.91, 32.66], [-7.38, 0.01, 31.41], [-6.26, 1.92, 31.2], [-8.64, 7.65, 29.53], [-7.62, 1.92, 29.4], [-11.38, 1.92, 28.78], [-7.72, 7.59, 27.47], [-6.75, 1.93, 27.41]], "largest_force_eV_per_A": 0.039}, "run_times": ["structure search with the learned potential PET-MAD and D3 (224 atoms): 658 s on 16 vCPUs (AMD EPYC).", "r²SCAN+rVV10 potentials and edges of a bulk crystal in our DFT code (32 atoms): 9 s on 16 vCPUs (AMD EPYC).", "HSE06 band edges of a bulk crystal in our DFT code (32 atoms): 20 s on 60 vCPUs (Intel Xeon).", "r²SCAN+rVV10 relaxation of a slab in our DFT code, 2 runs (224 atoms): 3,106 to 3,828 s each on 16 vCPUs (Intel Xeon).", "r²SCAN+rVV10 single point of a slab in our DFT code, 7 runs (80 to 224 atoms): 42 to 628 s each on 16 vCPUs (AMD EPYC, Intel Xeon).", "r²SCAN+rVV10 relaxation of a slab in our DFT code, 6 runs (80 to 224 atoms): 63 to 2,442 s each on 16 vCPUs (Intel Xeon)."]}